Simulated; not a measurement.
{"what": "One Cl atom of 25 eV hits fluorinated monoclinic HfO₂(-111), with 18.3 F per nm², along the normal, as an ion from a plasma would", "aimed_at": "point 1 of an evenly scattered sequence", "series": "Other records change one of the energy, the projectile, the angle, the aim and the surface.", "method": "Born–Oppenheimer dynamics on r²SCAN forces from plane-wave PAW DFT in VASP, at a cutoff of 400 eV, with the PAW files F_GW_new, Hf_sv_GW, O_GW_new and Cl_h, the Γ point, Gaussian smearing of 0.08 eV and no dipole correction. Our script moved the atoms by velocity Verlet, with a varying time step. The slab was relaxed in r²SCAN, to forces of 0.04 eV/Å, and starts at rest, with no thermal or zero-point motion. The Cl arrives as a neutral atom with 25 eV far from the surface, and stands for an ion that has been neutralised on its way in. It starts spin-polarised, and the total spin is free to change. The atoms at the slab's back are on weak springs, with friction and a mass of at least 16 daltons, so that they take up the shock as a deep solid would. Atoms over 4.6 Å to the side of the first contact have a weaker friction, which takes up what would have spread sideways, unless the projectile has touched them or they're off their sites. Spin-polarised states are tried as atoms come loose. They're also tried every 70 steps while a bond is broken. If a trial's state is lower, and the atom or group that gains the moment is loose, that gets the difference back as motion, having been pulled back by too high a state. Otherwise the difference is lost. Whatever comes clear of the slab is taken out of the cell, and its energy is corrected for the rest of its way by calculating it and the slab apart. The run ends 60 fs after the last atom had 1 eV or was on its way out, or at a limit of time or steps. It goes on for up to 510 fs after the hardest collision while a halogen, or a projectile heavier than He, is driven in and most of the energy is potential, since it may then rebound. If a bond has changed, an atom other than H is over 2 Å from its place, or the slab has gained or lost an atom, it's then relaxed with its back held, which is a sudden quench. Any fall to another spin state that VASP made by itself, between trials, counts in the total's error.", "surface": "The slab was cut from the bulk crystal, with 3 trilayers, of which the lowest is held. Some of the top layer's O were each exchanged for two F, at places that were sought with the learned potential PET-MAD and ranked in r²SCAN+rVV10. That layer is an oxyfluoride, with about a quarter of the F below the surface. Its back has the same ending, which is held too. The cell is Hf₃₆O₄₈F₄₈, over 131 Å², and 10.8 Å thick. Here only 45 atoms count as its back, and the rest are free.", "known_errors": "This is one trajectory, and no yield or mean. The first collision changes smoothly with the aim and the energy, but what leaves and what damage stays can change wholly with a shift of a few tenths of an Å, as a real surface's vibrations would bring. The surface is undamaged, where one under a plasma is soon disordered. The electrons stay in their ground state, so an ion's neutralisation energy and any heating of the electrons are left out. Along the part of its path that lies no more than 1 Å outside the slab, Lindhard and Scharff's formula puts the projectile's loss to them at 2.4 eV (10% of its energy), which is only a rough guide for so slow an atom, and ignores the slab's gap, which should lessen it. The usual cells' sizes and frictions were tested with the learned potential NEP89 and a ZBL repulsion, on 780 impacts of Ar at 25 to 75 eV on 13 surfaces, against cells of about 800 to 1,500 atoms, which for the amorphous ones were wider but no deeper. The projectile's fate was the same in 97%, and the energy that it kept differed by a mean 0.4% of the impact's. Where either cell lost an atom off its top, both lost as many in about 70%. The counts of broken bonds differed by 28% of their mean. This sort of impact hasn't been checked against measurements.", "depths": "Depths count down from the host's top, which is the highest atom of its own elements in the slab at rest, outside any loose molecule, and are negative above that. Bonds are judged by distance.", "first_atoms_near_the_line_of_flight_in_r²SCAN": [{"atom": "F", "depth_Å": -0.96, "off_the_line_by_Å": 1.14, "bonded_to": "2 Hf", "its_shortest_bond_Å": 2.0, "Bader_charge_e": -0.71}, {"atom": "Hf", "depth_Å": 0.48, "off_the_line_by_Å": 1.3, "bonded_to": "3 O and 4 F", "its_shortest_bond_Å": 1.96, "Bader_charge_e": 2.69}, {"atom": "O", "depth_Å": 0.09, "off_the_line_by_Å": 1.92, "bonded_to": "3 Hf", "its_shortest_bond_Å": 1.96, "Bader_charge_e": -1.25}, {"atom": "F", "depth_Å": 1.08, "off_the_line_by_Å": 0.93, "bonded_to": "3 Hf", "its_shortest_bond_Å": 2.13, "Bader_charge_e": -0.78}], "outcome_in_r²SCAN": "The Cl is reflected, and keeps 0.67 eV (2.7% of its energy). Nothing else leaves within 410 fs. Once relaxed, atoms of the slab that have moved by over 1 Å: none. The furthest move is 0.68 Å. Bonds between its remaining atoms that are broken: 1 Hf–F. New ones: none. That is only a rearrangement, within 0.2 eV of the untouched slab's energy.", "the_trajectory_in_r²SCAN": {"fs": 410, "steps": 188, "the_projectile's_greatest_depth_Å": -0.22, "its_closest_approaches_Å": {"F": 1.57, "Hf": 1.89, "O": 1.94}, "what_came_clear": [{"what": "Cl", "through": "the top", "clear_after_fs": 238, "kinetic_energy_far_away_eV": 0.67, "degrees_from_the_normal": 41, "turned_by_degrees": 139, "cost_of_the_rest_of_its_way_when_taken_out_eV": 0.05}], "greatest_kinetic_energy_of_one_of_the_slab's_atoms_eV": {"O": {"in_the_trajectory": 1.07, "from_a_head-on_collision_of_two_free_atoms": 21.43}, "Hf": {"in_the_trajectory": 1.89, "from_a_head-on_collision_of_two_free_atoms": 13.82}, "F": {"in_the_trajectory": 4.91, "from_a_head-on_collision_of_two_free_atoms": 22.72}}, "where_the_energy_is_at_the_end_eV": {"the_motion_of_all_that_left": 0.67, "the_motion_of_all_that_stayed": 7.21, "potential_energy": 8.72, "taken_up_by_friction": 8.61, "lost_in_changes_of_electronic_state": 0.0, "lost_by_the_total's_error": -0.21}, "some_steps": {"columns": ["fs", "the projectile's depth, Å", "its kinetic energy, eV", "its nearest atom, Å", "the slab's kinetic energy, eV", "the potential energy, eV"], "rows": [[0.8, -3.99, 25.05, "F 3.24", 0.0, -0.05], [6.2, -3.36, 25.06, "F 2.66", 0.0, -0.06], [11.6, -2.73, 24.64, "F 2.11", 0.01, 0.38], [17.1, -2.1, 21.49, "F 1.67", 0.33, 3.2], [23.3, -1.49, 16.54, "F 1.63", 3.6, 4.87], [30.4, -0.9, 11.36, "Hf 1.98", 5.11, 8.54], [35.4, -0.59, 6.96, "Hf 1.89", 5.34, 12.75], [41.6, -0.36, 5.26, "O 1.96", 9.07, 10.65], [74.3, -0.55, 2.95, "Hf 2.31", 9.14, 12.69], [106.4, -1.56, 2.18, "F 2.46", 8.78, 13.36], [152.2, -2.68, 1.01, "F 3.12", 9.03, 13.14], [211.3, -3.66, 0.73, "F 3.04", 11.07, 9.92], [252.4, null, null, null, 9.36, 10.74], [378.1, null, null, null, 8.99, 7.82]]}}, "the_hardest_collision": {"about": "The step with the greatest force on the projectile, before anything had left. Its potential energy counts from the slab at rest and the projectile far away, and is a single point in each method on r²SCAN's structures.", "fs": 35.4, "depth_Å": -0.59, "nearest_atom": "Hf", "distance_Å": 1.89, "r²SCAN_force_eV_per_Å": 20.2, "the_projectile's_kinetic_energy_eV": 6.96, "potential_energy_eV": {"r²SCAN": 12.75, "r²SCAN+rVV10": 12.48, "PBEsol": 11.61, "RPBE": 13.73}, "the_methods'_spread": "2.12 eV, which is 8% of the impact's energy"}, "afterwards": {"about": "The slab was relaxed in r²SCAN to forces of 0.05 eV/Å, which can leave a few tenths of an eV of strain. The lasting energy is that of this slab, and of each atom or group that was taken out, relaxed and at rest, over the untouched slab's and the free projectile's. The other methods' are single points on r²SCAN's structures.", "lasting_energy_eV (negative is downhill)": {"r²SCAN": -0.01, "r²SCAN+rVV10": 0.03, "PBEsol": 0.01, "RPBE": -0.2}, "methods_on_its_sign": "too near zero to tell"}, "starting_structure": {"about": "36 atoms at and beneath the first contact, relaxed in r²SCAN. All places are in Cartesian Å, with x and y from the aim, and z from the host's top. The line of flight crosses x = y = 0 at z = 3.78.", "cell": [[11.87, 0.0, 0.0], [-4.945, 11.033, 0.0], [0.0, 0.0, 24.8]], "r²SCAN_gap_on_these_k-points_eV": 5.22, "atoms": ["F -0.35 3.53 1.78", "F -1.01 -3.82 1.78", "F 1.84 -3.21 1.19", "F -3.76 0.47 1.19", "F 0.22 -1.12 0.96", "F 2.80 -0.61 0.89", "F -2.80 3.07 0.89", "F 1.07 1.84 0.64", "F -2.29 -2.15 0.33", "F 3.97 1.53 0.33", "Hf -0.69 3.01 0.00", "Hf -1.35 -4.34 0.00", "O -1.52 1.18 -0.09", "O 4.09 -2.50 -0.09", "Hf 1.99 -2.06 -0.30", "Hf -3.61 1.62 -0.29", "Hf -1.10 -0.69 -0.48", "F -0.04 -2.76 -0.73", "F 0.62 4.60 -0.72", "Hf 2.21 1.47 -0.98", "Hf -4.06 -2.20 -0.98", "F 0.90 -0.24 -1.08", "O -3.17 -0.35 -1.21", "O 3.09 3.33 -1.21", "O 3.35 -0.26 -1.43", "O -2.25 3.42 -1.43", "O 0.46 2.26 -1.71", "O -1.10 -1.10 -2.42", "O 1.71 -2.06 -2.73", "O 2.50 1.56 -3.08", "Hf -2.79 -0.16 -3.35", "O -1.51 1.39 -3.54", "Hf 2.99 -0.50 -3.55", "Hf 0.44 2.02 -3.77", "Hf -0.03 -2.00 -3.97", "O 0.94 -0.04 -4.25"]}, "run_times": ["r²SCAN relaxation in VASP (132 atoms): 1,731 s on 32 vCPUs (AMD EPYC).", "single points of a free atom or molecule in VASP, in several spin states (r²SCAN) (1 atoms): 28 s on 16 vCPUs (AMD EPYC).", "a leg of a r²SCAN trajectory in VASP, 8 runs (133 atoms): 4,040 to 11,666 s each on 32 vCPUs (AMD EPYC, Intel Xeon).", "single points in VASP (r²SCAN, r²SCAN+rVV10, PBEsol, RPBE), 3 runs (132 to 133 atoms): 383 to 1,363 s each on 32 vCPUs (AMD EPYC).", "single points of a free atom or molecule in VASP, in several spin states (r²SCAN, r²SCAN+rVV10, PBEsol, RPBE) (1 atoms): 68 s on 16 vCPUs (AMD EPYC).", "r²SCAN relaxation in VASP, after an impact (132 atoms): 3,355 s on 32 vCPUs (AMD EPYC).", "r²SCAN single point in VASP, with Bader's charges by critic2 (132 atoms): 262 s on 32 vCPUs (AMD EPYC)."]}